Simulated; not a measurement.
{"property": "nucleation of a metal on a surface: a small cluster, flat against heaped", "metal": "Bi", "atoms": 5, "substrate": "monolayer WSe₂", "series": ["Bi clusters on monolayer WSe₂, by the number of atoms", "Clusters of 5 atoms on monolayer WSe₂, by the metal", "Clusters of 5 Bi atoms, by the substrate"], "slab": "It's one free-standing layer. Its cell has 48 atoms.", "method": "Plane-wave PAW DFT, with a dipole correction, a 2×2 k-mesh and 0.03 eV of Gaussian smearing, from which the energies are extrapolated to none. r²SCAN+rVV10 (cutoff 450 eV) chose the structures. PBEsol (420 eV) and rev-vdW-DF2 (420 eV) relaxed those again wherever they give a value, with no wider search. Each of these has its own lattice constant. In the DFT code each final energy had a search for lower electronic states with collinear spins, which doesn't try every magnetic order. There is no spin–orbit, zero-point or thermal term, and no vibrations were calculated. The free atom is in each method's lowest state, which needn't be the real atom's.", "search": "The learned potentials PET-MAD-S v1.6.0 and PET-OMat-S v1.0.0 (with D3) and a third one relaxed 486 random, grown and altered starts, and any that split or came within 4.3 Å of its periodic image was dropped. r²SCAN+rVV10 at 450 eV on a 1×1 k-mesh shifted off Γ began to relax 17 of their low structures, and went on with 8, of which 2 had the full settings. A potential also chose some of the relaxations' steps, but every structure here ends on DFT's own forces (at most 0.06 eV/Å, or 0.08 in the other relaxed methods).", "definitions": "A cluster is heaped if an atom sits on top of others, or stands over 1.2 Å above one and clearly further from the slab, so an upright one counts. Any other is called flat, and can be tilted, puckered or even three-dimensional. Either may be a saddle. One under which a bond of the slab has parted counts apart, as reacted. Reactions, alloying and defects weren't searched for. But for their difference, the energies are of the lower of flat and heaped, and a positive binding is a gain.", "known_errors": "This method missed our own marks against measurements. In r²SCAN+rVV10, dimers' binding on metals had a median error of 47% (0.09 eV; always guessing the measured median gives 34%), too strong in 6 of 14, with the right sign in 10 of 11 changes over 0.1 eV. Lone atoms' binding, nearly all on metals, had a median error of 26% (0.53 eV; always guessing the measured median gives 15%), too strong in 21 of 26, with the right sign in 48 of 62 changes over 0.1 eV. Whether the flat cluster of six is the lower gave the observed wetting in 50 of 59 pairs, and wrongly said 'wets' in 9 and 'does not wet' in 0, while guessing that metals alone are wetted gets 50. No nitride, silica or passivated face was among these. A search of twice the effort from another seed, on 25 random pairs of this sort, ended over 0.1 eV lower for 8 of 129 structures and as much higher for 1 (by at most 1.2 eV, or 11% of that one's binding against free atoms). It found 6 forms that the first hadn't, and missed 3. With a denser mesh (and a metal one layer thicker) or a wider sheet, the binding per atom of 12 clusters of four against free atoms moved by at most 0.09 eV (2%). Heaped less flat moved by at most 0.11 eV (10% of its mean size), but for one case whose new search missed the lowest heap, by 2.0 eV.", "energies_eV": {"binding per atom, against lone adatoms": {"r²SCAN+rVV10": 1.72, "PBEsol": 2.09, "rev-vdW-DF2": 1.94}, "binding of the last atom, against a lone adatom": {"r²SCAN+rVV10": 1.25, "PBEsol": 1.56, "rev-vdW-DF2": 1.44}, "binding per atom, against free atoms": {"r²SCAN+rVV10": 2.01, "PBEsol": 2.35, "rev-vdW-DF2": 2.28}, "binding against two clusters, of 3 and 2 atoms": {"r²SCAN+rVV10": 2.34, "PBEsol": 2.48, "rev-vdW-DF2": 2.14}}, "agreement_on_the_sign": {"binding per atom, against lone adatoms": "all 3 methods agree"}, "forms_not_found": {"flat": "Of the flat structures that r²SCAN+rVV10 followed, 5 became heaped."}, "structures_in_r²SCAN+rVV10": {"surface_cell_ang": [[13.2, 0.0], [6.6, 11.43]], "heaped": {"shape": "three-dimensional", "raised_atoms": 1, "distances_between_neighbours_ang": [2.97, 3.0, 3.0, 3.01, 3.02, 3.04, 3.04], "each_atom's_nearest_in_the_slab_ang": ["Se 5.98", "Se 3.96", "Se 3.54", "Se 4.01", "Se 3.77"], "heights_over_the_clean_slab's_highest_atom_but_H_ang": [5.93, 3.75, 3.05, 3.79, 3.33], "largest_move_of_a_slab_atom_but_H_ang": 0.01, "bader_charge_e": 0.2, "atoms'_Hirshfeld_moments_muB": [0.2, -0.1, 0.7, -0.1, 0.1], "moment_of_the_cell_muB": 1.0, "highest_filled_and_lowest_empty_level_on_the_mesh_from_the_vacuum_eV": [-4.31, -3.48], "binding_within_the_cluster_lifted_off_and_frozen_eV": 9.15, "binding_of_that_frozen_cluster_to_the_slab_eV": 0.91, "distance_to_its_periodic_image_ang": 9.2, "atoms_from_its_middle_ang": ["Bi 0.02 0.60 1.96", "Bi 1.99 -0.17 -0.22", "Bi -0.01 -2.30 -0.92", "Bi -2.00 -0.18 -0.18", "Bi -0.01 2.04 -0.64"], "nearest_slab_atoms_ang": ["Se 1.64 -3.00 -3.97", "Se -1.67 -3.00 -3.97", "Se -0.02 -0.14 -3.97", "Se 1.63 2.72 -3.97", "Se -1.66 2.72 -3.97", "Se 3.28 -0.15 -3.97", "Se -3.31 -0.15 -3.97"]}}, "lone_adatom": {"binding_against_the_free_atom_eV": {"r²SCAN+rVV10": 0.29, "PBEsol": 0.26, "rev-vdW-DF2": 0.34}, "in_r²SCAN+rVV10": {"each_atom's_nearest_in_the_slab_ang": ["Se 3.69"], "heights_over_the_clean_slab's_highest_atom_but_H_ang": [3.16], "largest_move_of_a_slab_atom_but_H_ang": 0.01, "bader_charge_e": 0.08, "atoms'_Hirshfeld_moments_muB": [2.7], "moment_of_the_cell_muB": 3.0, "highest_filled_and_lowest_empty_level_on_the_mesh_from_the_vacuum_eV": [-5.14, -3.54]}}, "free_atom's_unpaired_electrons": {"r²SCAN+rVV10": 3.0, "PBEsol": 3.0, "rev-vdW-DF2": 3.0, "HSE06+D3(BJ)": 3.0}, "clean_slab_in_r²SCAN+rVV10": {"band_edges_from_the_vacuum_on_a_3x3_mesh_through_Gamma_eV": [-5.35, -3.64]}, "other_runs": "Those of the lone adatom, the clean slab and the other references are in this pair's record of two atoms, and each smaller cluster's in its own.", "run_times": ["relaxations with a learned potential, and not DFT, 5 runs (53 atoms): 1 to 32 s each on one shared H100.", "search for a cluster's structures on the learned potential PET-MAD-S v1.6.0 (53 atoms): 263 s on 8 vCPUs (Intel Xeon).", "search for a cluster's structures on the learned potential PET-OMat-S v1.0.0 (53 atoms): 223 s on 8 vCPUs (Intel Xeon).", "r²SCAN+rVV10 points of a first look at a cluster, in the DFT code, 8 runs (53 atoms): 103 to 504 s each on 8 vCPUs (AMD EPYC, Intel Xeon).", "r²SCAN+rVV10 points of a first look at a cluster (first steps chosen on PET-MAD-S v1.6.0, corrected to them), in the DFT code, 4 runs (53 atoms): 133 to 463 s each on 8 vCPUs (AMD EPYC, Intel Xeon).", "r²SCAN+rVV10 points of a first look at a cluster (first steps chosen on PET-OMat-S v1.0.0, corrected to them), in the DFT code, 5 runs (53 atoms): 95 to 378 s each on 8 vCPUs (AMD EPYC, AMD EPYC 9755).", "r²SCAN+rVV10 points that relax a cluster (first steps chosen on PET-MAD-S v1.6.0, corrected to them), in the DFT code (53 atoms): 581 s on 8 vCPUs (AMD EPYC).", "r²SCAN+rVV10 points that relax a cluster, in the DFT code, 6 runs (53 atoms): 55 to 1,605 s each on 8 vCPUs (AMD EPYC, AMD EPYC 9755, Intel Xeon).", "r²SCAN+rVV10 points that relax a cluster (first steps chosen on PET-OMat-S v1.0.0, corrected to them), in the DFT code (53 atoms): 113 s on 8 vCPUs (AMD EPYC).", "r²SCAN+rVV10 points that relax a cluster, with the search for lower states (first steps chosen on PET-OMat-S v1.0.0, corrected to them), in the DFT code (53 atoms): 428 s on 16 vCPUs (AMD EPYC).", "r²SCAN+rVV10 points that relax a cluster, with the search for lower states, in the DFT code (53 atoms): 498 s on 16 vCPUs (Intel Xeon).", "PBEsol points that relax a cluster, with the search for lower states (first steps chosen on PET-OMat-S v1.0.0, corrected to them), in the DFT code (53 atoms): 278 s on 16 vCPUs (Intel Xeon).", "rev-vdW-DF2 points that relax a cluster, with the search for lower states (first steps chosen on PET-OMat-S v1.0.0, corrected to them), in the DFT code (53 atoms): 108 s on 16 vCPUs (AMD EPYC).", "r²SCAN+rVV10 single points of a cluster lifted off its slab, with the search for lower states, in the DFT code (5 atoms): 116 s on 8 vCPUs (AMD EPYC 9755)."]}